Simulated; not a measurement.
{"series": "Single impacts of Ar at 5 eV on graphite(0001), aimed at point 3 of an evenly scattered sequence", "what_changes": "the angle from the normal", "about": "These values are gathered from the members' own records, and the series may have further members that aren't given here. A pair of members is compared in the methods that have both. The methods disagree on it if two put it in opposite orders, each by more than any stated margin, and it's otherwise too close to tell if one is within that margin. Signs are counted likewise. A percentage is null where the mean size is within the margin. Agreement between methods doesn't show that they're right.", "quantities": [{"quantity": "the share of its energy that the projectile takes away, in %", "methods_and_checks": ["Each value is from one trajectory of a neutral atom into a slab at rest, by Born–Oppenheimer dynamics in VASP in the functional that is named. In r²SCAN this method passed our check against measured scattering and trapping of noble gases on graphite, which doesn't test damage or sputtering. The periodic cells are small, which can change what leaves and the damage. Such cells were tested against much larger ones with Ar, on a learned potential. Where either cell lost an atom off its top, both lost as many in about 70%. The counts of broken bonds differed by 28% of their mean. Bonds are judged by distance."], "members": [{"member": "45°", "note": "In r²SCAN: The Ar is reflected, and keeps 2.76 eV (55.2% of its energy). Nothing else leaves within 218 fs. No bond is left broken or new. Its own record lists a doubt.", "r²SCAN": 55.2}, {"member": "60°", "note": "In r²SCAN: The Ar is reflected, and keeps 3.82 eV (76.3% of its energy). Nothing else leaves within 239 fs. No bond is left broken or new. Its own record lists a doubt.", "r²SCAN": 76.3}]}, {"quantity": "the projectile's greatest depth beneath the host's highest atom, in Å", "methods_and_checks": ["Each value is from one trajectory of a neutral atom into a slab at rest, by Born–Oppenheimer dynamics in VASP in the functional that is named. In r²SCAN this method passed our check against measured scattering and trapping of noble gases on graphite, which doesn't test damage or sputtering."], "members": [{"member": "45°", "note": "Its own record lists a doubt.", "r²SCAN": -2.01}, {"member": "60°", "note": "Its own record lists a doubt.", "r²SCAN": -2.26}]}, {"quantity": "the greatest kinetic energy of any of the slab's atoms, in eV", "methods_and_checks": ["Each value is from one trajectory of a neutral atom into a slab at rest, by Born–Oppenheimer dynamics in VASP in the functional that is named. In r²SCAN this method passed our check against measured scattering and trapping of noble gases on graphite, which doesn't test damage or sputtering."], "members": [{"member": "45°", "note": "Its own record lists a doubt.", "r²SCAN": 0.32}, {"member": "60°", "note": "Its own record lists a doubt.", "r²SCAN": 0.21}]}, {"quantity": "the potential energy at the step with the greatest force on the projectile, in eV", "methods_and_checks": ["Single points in VASP on structures from one r²SCAN trajectory for each member, counted from the slab at rest and the projectile far away. All the methods share those structures, and what an impact leaves is partly chance, so their agreement doesn't make a jump between members a trend. No such energy has been checked against a measurement."], "members": [{"member": "45°", "note": "Its own record lists a doubt.", "r²SCAN": 1.77, "r²SCAN+rVV10": 1.64, "PBEsol": 1.61, "RPBE": 2.04}, {"member": "60°", "note": "Its own record lists a doubt.", "r²SCAN": 0.85, "r²SCAN+rVV10": 0.76, "PBEsol": 0.8, "RPBE": 1.04}], "agreement": {"margin": 0.2, "all methods": {"on_each_member's_sign": {"agree": 2, "disagree": 0}, "on_each_pair's_order": {"agree": 1, "disagree": 0}}, "r²SCAN+rVV10 against r²SCAN": {"on_each_member's_sign": {"agree": 2, "disagree": 0}, "on_each_pair's_order": {"agree": 1, "disagree": 0}, "mean_difference": -0.11, "mean_absolute_difference_as_percent_of_the_mean_size": 8.4, "mean_absolute_difference_in_changes_between_members_as_percent_of_their_mean_size": 4.3}, "PBEsol against r²SCAN": {"on_each_member's_sign": {"agree": 2, "disagree": 0}, "on_each_pair's_order": {"agree": 1, "disagree": 0}, "mean_difference": -0.105, "mean_absolute_difference_as_percent_of_the_mean_size": 8.0, "mean_absolute_difference_in_changes_between_members_as_percent_of_their_mean_size": 12.0}, "RPBE against r²SCAN": {"on_each_member's_sign": {"agree": 2, "disagree": 0}, "on_each_pair's_order": {"agree": 1, "disagree": 0}, "mean_difference": 0.23, "mean_absolute_difference_as_percent_of_the_mean_size": 17.6, "mean_absolute_difference_in_changes_between_members_as_percent_of_their_mean_size": 8.7}}}]}